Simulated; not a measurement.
{"material": "amorphous Al₅₆Y₃₄Si₁₀ oxide", "family": "silicate, aluminate and oxynitride glasses", "design": {"Al": 56, "Mg": 0, "Sr": 0, "La": 0, "Y": 34, "Sc": 0, "Ta": 0, "Ti": 0, "nitrogen": 0}, "nominal_atomic_percent": {"Al": 21.96, "Y": 13.33, "Si": 3.92, "O": 60.78}, "method": "One small cell of this glass, which a learned potential quenched from the melt. r²SCAN in the DFT code relaxed the atoms without spin, in a cell whose volume the potential had set, and HSE06 was run on the result. A gap lies between a cell's highest filled and lowest empty levels at Γ, so tail and defect states count. The formation energy is from the elements' crystals and O₂ and N₂ molecules, with no correction. The quench is many orders of magnitude faster than any real melt's, and the glass has no hydrogen or pores, so a deposited film may be denser or lighter. This composition may crystallise or unmix when it is really melted.", "check_against_measurements": "None of these values has been checked against measurements.", "atoms_in_the_cell": {"Al": 18, "O": 48, "Si": 3, "Y": 10}, "shows_crystalline_order": false, "formation_energy_ev_per_atom": -3.344, "r2scan_gap_ev": 4.502, "hse06_gap_ev": 5.555, "relaxation": {"converged": true, "steps": 9, "energy_change_ev": -0.113, "largest_force_left_ev_per_angstrom": 0.04}, "structure_from_the_learned_potential": {"cubic_cell_side_angstrom": 9.972, "positions_angstrom": {"Al": [[4.119, 8.741, 1.208], [9.074, 8.448, 0.398], [4.713, 1.844, 8.992], [2.088, 9.224, 5.519], [0.077, 4.034, 3.398], [6.181, 4.522, 8.526], [5.033, 7.194, 8.567], [7.09, 0.922, 7.505], [7.382, 5.901, 0.689], [7.265, 6.72, 6.377], [9.41, 8.5, 7.521], [3.713, 2.417, 1.98], [8.54, 3.33, 0.942], [8.117, 1.953, 3.175], [5.103, 0.452, 3.547], [6.484, 0.742, 0.8], [7.745, 5.654, 3.49], [5.134, 9.139, 6.199]], "O": [[5.932, 6.007, 9.509], [2.466, 4.395, 9.595], [1.73, 8.292, 4.084], [8.918, 6.907, 6.929], [0.988, 8.491, 6.686], [7.495, 2.018, 1.468], [9.86, 8.416, 1.999], [1.253, 5.432, 7.473], [3.18, 1.21, 8.432], [1.843, 6.964, 9.676], [6.885, 6.794, 2.228], [3.787, 3.962, 2.8], [1.13, 4.822, 1.945], [2.449, 9.352, 1.178], [5.24, 8.898, 4.446], [5.065, 3.286, 8.059], [3.453, 9.041, 6.585], [5.466, 9.67, 1.949], [3.968, 3.479, 5.39], [8.991, 0.474, 3.762], [6.291, 4.89, 4.173], [7.811, 2.464, 7.076], [3.867, 7.239, 2.037], [3.704, 6.219, 7.988], [3.543, 1.155, 3.224], [6.257, 0.88, 9.02], [5.945, 7.763, 7.085], [8.607, 3.145, 4.476], [5.705, 0.796, 6.436], [7.729, 9.433, 0.898], [8.128, 4.729, 1.954], [9.518, 5.665, 4.009], [0.044, 9.106, 9.055], [9.711, 2.601, 2.337], [2.091, 2.375, 1.288], [4.447, 8.554, 9.468], [6.434, 1.561, 3.841], [3.004, 5.844, 4.504], [6.927, 5.08, 6.995], [4.87, 1.97, 0.766], [7.354, 7.15, 4.667], [8.358, 9.791, 6.961], [8.608, 6.848, 9.883], [1.526, 3.726, 4.454], [1.607, 0.902, 5.252], [0.03, 3.513, 9.876], [7.578, 4.148, 9.553], [0.559, 2.754, 7.136]], "Si": [[3.083, 4.226, 4.234], [2.316, 5.769, 8.681], [1.425, 3.752, 0.728]], "Y": [[9.206, 4.275, 7.888], [5.019, 6.663, 3.718], [6.242, 3.207, 5.534], [1.269, 0.514, 2.718], [2.315, 9.123, 8.778], [9.455, 1.49, 5.794], [2.578, 2.399, 6.706], [7.8, 8.722, 3.03], [1.661, 7.087, 2.011], [0.957, 6.477, 5.507]]}}, "structure_relaxed_by_dft": {"cubic_cell_side_angstrom": 9.972, "positions_angstrom": {"Al": [[4.143, 8.742, 1.197], [9.084, 8.322, 0.363], [4.716, 1.812, 9.001], [2.102, 9.31, 5.56], [0.042, 4.057, 3.336], [6.143, 4.509, 8.547], [5.049, 7.19, 8.586], [7.082, 0.931, 7.477], [7.407, 5.827, 0.714], [7.245, 6.728, 6.387], [9.41, 8.526, 7.473], [3.709, 2.402, 1.97], [8.543, 3.267, 0.942], [8.128, 1.925, 3.182], [5.101, 0.432, 3.545], [6.511, 0.666, 0.777], [7.743, 5.634, 3.514], [5.109, 9.138, 6.22]], "O": [[5.948, 6.007, 9.533], [2.433, 4.37, 9.53], [1.738, 8.444, 4.069], [8.898, 6.909, 6.942], [0.98, 8.489, 6.655], [7.532, 1.92, 1.466], [9.879, 8.386, 1.965], [1.285, 5.533, 7.468], [3.166, 1.217, 8.439], [1.902, 6.971, 9.701], [6.934, 6.753, 2.232], [3.774, 3.942, 2.788], [1.126, 4.824, 1.896], [2.459, 9.327, 1.154], [5.187, 8.889, 4.468], [5.012, 3.28, 8.082], [3.442, 8.958, 6.628], [5.501, 9.639, 1.961], [3.908, 3.551, 5.397], [9.047, 0.469, 3.771], [6.271, 4.882, 4.169], [7.759, 2.491, 7.055], [3.911, 7.24, 2.019], [3.756, 6.175, 7.999], [3.533, 1.133, 3.208], [6.268, 0.857, 9.009], [5.949, 7.776, 7.104], [8.562, 3.167, 4.436], [5.673, 0.792, 6.445], [7.716, 9.297, 0.851], [8.19, 4.663, 2.002], [9.525, 5.7, 4.013], [0.032, 9.041, 9.04], [9.722, 2.561, 2.332], [2.104, 2.368, 1.232], [4.444, 8.561, 9.454], [6.443, 1.529, 3.854], [2.949, 5.871, 4.384], [6.912, 5.094, 7.028], [4.878, 1.926, 0.776], [7.329, 7.143, 4.68], [8.377, 9.833, 6.938], [8.685, 6.688, 9.877], [1.484, 3.739, 4.398], [1.656, 1.011, 5.49], [0.009, 3.502, 9.867], [7.528, 4.105, 9.597], [0.492, 2.975, 7.125]], "Si": [[3.032, 4.226, 4.193], [2.348, 5.793, 8.688], [1.416, 3.741, 0.698]], "Y": [[9.175, 4.468, 7.959], [5.035, 6.67, 3.712], [6.203, 3.203, 5.519], [1.242, 0.475, 2.68], [2.307, 9.138, 8.772], [9.47, 1.616, 5.819], [2.553, 2.614, 6.874], [7.866, 8.707, 3.022], [1.724, 7.06, 2.023], [1.002, 6.522, 5.484]]}}, "run_times": ["a learned potential's quench at 7 K/ps in LAMMPS, 4 melts to a run, 4 runs (398 to 403 atoms): 2,884 to 2,989 s each on 4 vCPUs (Intel Xeon).", "a learned potential's quench of 6 small cells in LAMMPS (79 atoms): 196 s on 4 vCPUs (AMD EPYC).", "r²SCAN relaxation, 6 runs (79 atoms): 36 to 67 s each on 16 vCPUs (Intel Xeon).", "r²SCAN single point, 6 runs (79 atoms): 7 to 13 s each on 16 vCPUs (Intel Xeon).", "HSE06 single point, 6 runs (79 atoms): 18 to 35 s each on 16 vCPUs (Intel Xeon)."]}